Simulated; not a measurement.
{"series": "Local modes of Be_Ga–H_i(0) across hosts", "what_changes": "the host", "about": "These values are gathered from the members' own records, and the series may have further members that aren't given here. A pair of members is compared in the methods that have both. The methods disagree on it if two put it in opposite orders, each by more than any stated margin, and it's otherwise too close to tell if one is within that margin. Signs are counted likewise. A percentage is null where the mean size is within the margin. Agreement between methods doesn't show that they're right.", "quantities": [{"quantity": "the harmonic wavenumber of the highest local vibrational mode of the defect's light atoms and their neighbours, in cm⁻¹", "methods_and_checks": ["Plane-wave PAW DFT in VASP, by finite displacements, in cells of 64 to 224 sites. Each method relaxes the defect itself, on one fixed lattice. A mode counts as local only outside the host's phonon bands, so a defect with none may still vibrate faster than one whose mode lies in a gap between them. Another method's value is for the mode that is highest in r²SCAN, though it may not be that method's own highest. It's r²SCAN's value times their ratio, which may be from a smaller cell or fewer k-points. A small v is a vacancy. For modes of H, r²SCAN passed a check against 43 measured lines, mostly stretches, in Si, Ge, III–V and II–VI compounds and oxides. Taking the anharmonic fundamental where one is given, it was 3.3% off on average and 12% at worst, and its changes between defects in one host were 15% off, with the right sign in all 61 that were over 3%. Ten of those stretches have only a harmonic value, which was 5% too high on average. With the same anharmonic shifts, HSE06 was about 4% off (mostly too high), PBEsol 6% (mostly too low) and RPBE 3%."], "members": [{"member": "In₀.₅Ga₀.₅As, with In and Ga in alternate (001) planes (the real alloy is mostly random)", "note": "In r²SCAN it lies 662% above the host's phonon bands. The light atom with the largest share is H (99%), which is nearest to As at 1.53 Å and Be at 1.90 Å.", "r²SCAN": 2037.0, "HSE06": 2074.0, "PBEsol": 1884.0, "RPBE": 1924.0}, {"member": "wurtzite GaN", "note": "In r²SCAN it lies 379% above the host's phonon bands. The light atom with the largest share is H (94%), which is nearest to N at 1.01 Å.", "r²SCAN": 3553.0, "HSE06": 3600.0, "PBEsol": 3408.0, "RPBE": 3488.0}, {"member": "zinc-blende GaAs", "note": "In r²SCAN it lies 637% above the host's phonon bands. The light atom with the largest share is H (99%), which is nearest to As at 1.53 Å and Be at 1.73 Å.", "r²SCAN": 2101.0, "HSE06": 2135.0, "PBEsol": 1941.0, "RPBE": 1987.0}, {"member": "zinc-blende GaSb", "note": "In r²SCAN it lies 686% above the host's phonon bands. The light atom with the largest share is H (99%), which is nearest to Be at 1.59 Å and Sb at 1.76 Å.", "r²SCAN": 1825.0, "HSE06": 1871.0}, {"member": "β-Ga₂O₃", "note": "In r²SCAN it lies 354% above the host's phonon bands. The light atom with the largest share is H (94%), which is nearest to O at 0.97 Å.", "r²SCAN": 3670.0, "HSE06": 3750.0, "PBEsol": 3494.0, "RPBE": 3587.0}]}]}